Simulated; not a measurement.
{"series": "The cleavage of zinc-blende crystals on (1 1 0), with H between sites, 1 in 2 cells", "what_changes": "the crystal", "about": "These values are gathered from the members' own records, and the series may have further members that aren't given here. A pair of members is compared in the methods that have both. The methods disagree on it if two put it in opposite orders, each by more than any stated margin, and it's otherwise too close to tell if one is within that margin. Signs are counted likewise. A percentage is null where the mean size is within the margin. Agreement between methods doesn't show that they're right.", "quantities": [{"quantity": "the change in the relaxed work of separation, in eV for each guest", "methods_and_checks": ["The work of separation is the energy to part the crystal at a cut, per unit area, and so is the sum of the two new faces' energies. The rigid one moves the two sides apart with no atom relaxed, and the traction is its slope with the opening. The relaxed work's change for each guest is the guest's energy on the new face less that in the crystal, which is the segregation energy in Rice and Wang's theory of embrittlement. A negative one weakens the crystal. The number of guests is fixed, as in a fast fracture, and every cell is neutral. r²SCAN relaxed a member in VASP 6.6.1 (a patched build), and any other functional is a single point on its structures, strained to its own lattice but for HSE06 and r²SCAN+rVV10. Values of this sort haven't been checked against measurements."], "members": [{"member": "GaAs", "note": "From either of two starts, a single point for PBEsol's value kept under half the moments of the state that it repeats, so it may be another magnetic state's. HSE06 gave no result with the guests. One of its runs didn't converge, or ran out of time, from either of two starts.", "r2SCAN": -1.17, "PBEsol": -0.92, "r2SCAN+rVV10": -1.2}, {"member": "InP", "note": "From either of two starts, a single point for PBEsol's value kept under half the moments of the state that it repeats, so it may be another magnetic state's.", "r2SCAN": -1.42, "PBEsol": -1.19, "r2SCAN+rVV10": -1.41, "HSE06": -1.45}], "agreement": {"margin": 0.03, "all methods": {"on_each_member's_sign": {"agree": 2, "disagree": 0}, "on_each_pair's_order": {"agree": 1, "disagree": 0}}, "PBEsol against r2SCAN": {"on_each_member's_sign": {"agree": 2, "disagree": 0}, "on_each_pair's_order": {"agree": 1, "disagree": 0}, "mean_difference": 0.24, "mean_absolute_difference_as_percent_of_the_mean_size": 18.5, "mean_absolute_difference_in_changes_between_members_as_percent_of_their_mean_size": 8.0}, "r2SCAN+rVV10 against r2SCAN": {"on_each_member's_sign": {"agree": 2, "disagree": 0}, "on_each_pair's_order": {"agree": 1, "disagree": 0}, "mean_difference": -0.01, "mean_absolute_difference_as_percent_of_the_mean_size": 1.5, "mean_absolute_difference_in_changes_between_members_as_percent_of_their_mean_size": 16.0}}}, {"quantity": "the change in the peak of the rigid traction, in per cent", "methods_and_checks": ["The work of separation is the energy to part the crystal at a cut, per unit area, and so is the sum of the two new faces' energies. The rigid one moves the two sides apart with no atom relaxed, and the traction is its slope with the opening. The relaxed work's change for each guest is the guest's energy on the new face less that in the crystal, which is the segregation energy in Rice and Wang's theory of embrittlement. A negative one weakens the crystal. The number of guests is fixed, as in a fast fracture, and every cell is neutral. r²SCAN relaxed a member in VASP 6.6.1 (a patched build), and any other functional is a single point on its structures, strained to its own lattice but for HSE06 and r²SCAN+rVV10. Values of this sort haven't been checked against measurements."], "members": [{"member": "GaAs", "note": "From either of two starts, a single point for PBEsol's value kept under half the moments of the state that it repeats, so it may be another magnetic state's. HSE06 gave no result with the guests. One of its runs didn't converge, or ran out of time, from either of two starts.", "r2SCAN": -21.2, "PBEsol": -21.7, "r2SCAN+rVV10": -20.7}, {"member": "InP", "note": "From either of two starts, a single point for PBEsol's value kept under half the moments of the state that it repeats, so it may be another magnetic state's.", "r2SCAN": -11.4, "PBEsol": -10.9, "r2SCAN+rVV10": -10.8}], "agreement": {"margin": 1.0, "all methods": {"on_each_member's_sign": {"agree": 2, "disagree": 0}, "on_each_pair's_order": {"agree": 1, "disagree": 0}}, "PBEsol against r2SCAN": {"on_each_member's_sign": {"agree": 2, "disagree": 0}, "on_each_pair's_order": {"agree": 1, "disagree": 0}, "mean_difference": 0.0, "mean_absolute_difference_as_percent_of_the_mean_size": 3.1, "mean_absolute_difference_in_changes_between_members_as_percent_of_their_mean_size": 10.2}, "r2SCAN+rVV10 against r2SCAN": {"on_each_member's_sign": {"agree": 2, "disagree": 0}, "on_each_pair's_order": {"agree": 1, "disagree": 0}, "mean_difference": 0.55, "mean_absolute_difference_as_percent_of_the_mean_size": 3.4, "mean_absolute_difference_in_changes_between_members_as_percent_of_their_mean_size": 1.0}}}]}